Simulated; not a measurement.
{"material": "P6₃/mcm Hf₅Si₃(10-10) on Pbca PdS₂(001)", "family": "metals on semiconductors and insulators", "design": {"substrate": "PdS2", "film": "Hf5Si3", "fit": 1}, "method": "One abrupt interface between two stoichiometric slabs in vacuum, at 0 K, with the film strained to the substrate. Indices are on the axes of each space group's standard setting. Each crystal was relaxed beforehand in r²SCAN+rVV10 in VASP. The learned potential PET-MAD ranked its faces and endings, and with D3 chose the arrangement, and but for magnetic metals and some other magnets set the film's thinning and inner displacements and each slab's far face, which DFT holds as they are. r²SCAN+rVV10 in our DFT code (PAW, 480 eV, dipole correction) relaxed up to 6 Å on each side of the interface, and the same atoms of each slab alone, for up to three pairs of endings. The values are those of the pair with the highest work of separation less the cost of its two cuts, which is the potential's less what the bare slabs gain in DFT. Band edges are those of the unstrained bulk crystals in HSE06, plus any spin–orbit shift from r²SCAN in VASP, lined up by the atoms' potentials in each slab's middle, and followed to the interface along any field there.", "check_against_measurements": {"summary": "The barriers were compared with published measurements on 249 pairs, whatever face was measured and with a pair's two barriers related by its measured gap, and were 0.45 eV off for electrons and 0.53 for holes (root mean square), with the largest misses on wide gaps. Their differences between two substrates under one metal beat predicting none, though for electrons only narrowly without the gaps of over 5 eV, but those between two metals on one substrate didn't: they were 0.44 eV off against 0.38, though 70% of those measured at 0.2 eV or more had the right sign. The works were compared with those of 62 pairs, mostly from liquid drops on ceramics or glass and then raised by 28% (the median by which the solid metals' calculated surface energies exceed their liquids' measured surface tensions), and were 0.76 J/m² too high on average, most of all on nitrides, SiC and diamond, and their differences were worse than predicting none (1.04 against 0.54 J/m²). The dipole is unchecked. Where two metals' barriers were calculated to differ by 0.65 eV or more, the measured difference was typically a third of that, so a ranking of metals is the calculation's, and may not hold in real contacts. The 25 electron barriers that were calculated at 0.6 eV or less, with 1.5 eV or more for holes, were 0.5 eV too low on average. About a fifth of the library was added after this comparison: most of its magnets, ordered alloys and semimetals, every crystal of over 24 atoms, and those with Pr, Nd or a noble gas. Eleven electron barriers with those metals, seven of them Cr's, were then 0.77 eV off, or 0.43 without Cr on BN, which was 2.2 eV too low. Three more were stopped unfinished.", "properties": {"electron barrier": {"bar": "missed, with an error in a change of substrate of 0.63 eV, against a bar of 0.40 and 1.31 for predicting no change", "least_change_taken_as_resolved": "0.65 eV"}, "hole barrier": {"bar": "missed, with an error in a change of substrate of 0.80 eV, against a bar of 0.40 and 1.71 for predicting no change", "least_change_taken_as_resolved": "0.8 eV"}}, "failed": {"a barrier's change between two metals on one substrate": "an error of 0.44 eV, against a bar of 0.40 and 0.38 for predicting no change", "work of separation": "an error in a change of 1.04 J/m², against a bar of 0.45 and 0.54 for predicting no change"}}, "known_limit": "Against measurements of liquid metals on crystals with a gap, this method's works of separation did worse than predicting no change. They are those of ideal, clean faces, and can be many times the measured ones, above all on diamond, SiC and nitrides.", "warnings": ["Nothing tests how far the two crystals would react in time, or whether this interface could be grown. Other faces, endings or oxygen contents can give very different values."], "caution": "Some of these results are doubtful; see the notes after them.", "substrate": {"formula": "PdS2", "space_group": "Pbca", "lattice_lengths_A": [5.48, 5.559, 7.543], "face": "(001)", "cells_in_the_ending": 1, "outer_planes_before_relaxing": "S₂, Pd₂ at 0.6 Å, S₂ at 1.2 Å", "on_the_relaxed_bare_face": "each element's outermost atom lies at a depth of 0.0 Å for S and 0.7 Å for Pd", "hse06_gap_eV": 0.91, "r2scan_rvv10_gap_without_spin_orbit_coupling_eV": 0.12, "spin_orbit_coupling_included": true, "bare_ionisation_energy_eV": 5.36, "bare_electron_affinity_eV": 4.45}, "film": {"formula": "Hf5Si3", "space_group": "P6_3/mcm", "lattice_lengths_A": [7.846, 7.846, 5.456], "face": "(10-10)", "cells_in_the_ending": 1, "outer_planes_before_relaxing": "Hf₂, Hf₂ at 0.5 Å, Si₂ at 0.9 Å, Si₂ at 2.4 Å", "on_the_relaxed_bare_face": "each element's outermost atom lies at a depth of 0.0 Å for Hf and 0.4 Å for Si", "note": "The lattice lengths are the unstrained crystal's, and the bare levels the strained film's.", "bare_work_function_eV": 3.66}, "fit": "2 cells of Hf₅Si₃(10-10) on 3 of PdS₂(001), with [0001] along [010], in 91.4 Å² and 172 atoms; the film is strained by +4.8% and +1.9% in the plane and −1.8% along its normal", "values": {"electron_barrier_eV": 0.44, "hole_barrier_eV": 0.47, "work_of_separation_J_per_m2": 3.01, "shortest_distance_across_A": 2.27, "interface_dipole_eV": -1.23}, "standard_errors": {"electron_barrier_eV": 0.2, "hole_barrier_eV": 0.2, "interface_dipole_eV": 0.2}, "definitions": {"electron_barrier_eV": "The substrate's conduction edge less the Fermi level.", "hole_barrier_eV": "The Fermi level less the substrate's valence edge.", "work_of_separation_J_per_m2": "The energy to part the interface into two relaxed slabs, with the film still strained.", "shortest_distance_across_A": "The shortest distance between an atom of the substrate and one of the film.", "interface_dipole_eV": "How far joining raises the film's levels against the substrate's, from where a common vacuum level puts them.", "standard_errors": "Rough allowances for tied endings, a field in a slab, charge in r²SCAN's bands or a semimetal's gap on the k-mesh. They aren't statistical, and leave out the method's own error."}, "search": ["the learned potential PET-MAD, with D3's dispersion, relaxed 30 placings of 3 pairs of endings, and has a work of separation of 3.16 J/m² for this one", "PdS₂ ends, before relaxing and in one cell of its face, in S₂, Pd₂ at 0.6 Å, S₂ at 1.2 Å", "Hf₅Si₃ ends, before relaxing and in one cell of its face, in Hf₂, Hf₂ at 0.5 Å, Si₂ at 0.9 Å, Si₂ at 2.4 Å"], "other_endings": ["in the same DFT with Hf₅Si₃ ending in Si₂, Hf₂ at 0.4 Å, Hf₂ at 0.9 Å, Hf₂Si₂ at 2.7 Å, which ranks 1.25 J/m² behind: electron barrier 0.45 eV, hole barrier 0.45 eV, dipole −0.34 eV and work of separation 1.78 J/m², with a bare work function of 4.57 eV for Hf₅Si₃ and Si–S nearest across (its joined cell's furthest atom, of S, moved 1.22 Å; less sure, for charge in r²SCAN's own bands and a rearranged joined cell)"], "bonding": "shortest distance across 2.27 Å (Si–Pd, the film's atom first); contacts within 1.17 times their covalent radii and 0.7 Å of both atoms' shortest: Si–Pd 2.2 per nm² at 2.27–2.28 Å, Si–S 1.1 per nm² at 2.35 Å, Hf–S 17.5 per nm² at 2.44–2.75 Å, Hf–Pd 6.6 per nm² at 2.81–3.17 Å", "structure": {"cell_A": [[0.0, 5.559, 0.0], [-16.44, 0.0, 0.0], [0.0, 0.0, 48.0]], "symbols": "S S Pd Pd S S S S Pd Pd S S S S Pd Pd S S S S Pd Pd S S S S Pd Pd S S S S Pd Pd S S S S Pd Pd S S S S Pd Pd S S S S Pd Pd S S S S Pd Pd S S S S Pd Pd S S S S Pd Pd S S S S Pd Pd S S S S Pd Pd S S S S Pd Pd S S S S Pd Pd S S S S Pd Pd S S S S Pd Pd S S Hf Hf Si Si Hf Hf Hf Hf Si Si Si Si Hf Hf Hf Hf Hf Hf Si Si Hf Hf Hf Hf Si Si Si Si Hf Hf Hf Hf Hf Hf Si Si Hf Hf Hf Hf Si Si Si Si Hf Hf Hf Hf Hf Hf Si Si Hf Hf Hf Hf Si Si Si Si Hf Hf Hf Hf", "substrate_atoms": 108, "positions_from_the_learned_potential_A": [[-6.05, 4.93, 7.33], [-7.65, 2.15, 7.33], [-8.21, 5.54, 7.97], [-10.97, 2.76, 7.97], [-10.38, 0.6, 8.56], [-8.8, 3.38, 8.56], [-7.64, 0.61, 11.07], [-6.06, 3.39, 11.07], [-10.96, 0.0, 11.67], [-8.22, 2.78, 11.67], [-8.79, 4.95, 12.29], [-10.39, 2.17, 12.29], [-6.05, 4.95, 14.83], [-7.65, 2.17, 14.83], [-8.22, 0.0, 15.45], [-10.96, 2.78, 15.45], [-10.39, 0.61, 16.06], [-8.79, 3.39, 16.06], [-7.65, 0.61, 18.6], [-6.05, 3.39, 18.6], [-10.96, 0.0, 19.22], [-8.22, 2.78, 19.22], [-8.79, 4.95, 19.83], [-10.39, 2.17, 19.83], [-6.05, 4.95, 22.37], [-7.65, 2.17, 22.37], [-8.21, 5.56, 22.98], [-10.96, 2.79, 22.98], [-10.36, 0.63, 23.59], [-8.8, 3.4, 23.61], [-7.62, 0.89, 26.03], [-6.07, 3.67, 26.04], [-10.78, 0.27, 26.33], [-8.13, 2.99, 26.83], [-8.73, 5.17, 27.33], [-10.32, 2.34, 27.29], [-0.57, 4.93, 7.33], [-2.17, 2.15, 7.33], [-2.73, 5.54, 7.97], [-5.49, 2.76, 7.97], [-4.9, 0.6, 8.56], [-3.32, 3.38, 8.56], [-2.16, 0.61, 11.07], [-0.58, 3.39, 11.07], [-5.48, 0.0, 11.67], [-2.74, 2.78, 11.67], [-3.31, 4.95, 12.29], [-4.91, 2.17, 12.29], [-0.57, 4.95, 14.83], [-2.17, 2.17, 14.83], [-2.74, 0.0, 15.45], [-5.48, 2.78, 15.45], [-4.91, 0.61, 16.06], [-3.31, 3.39, 16.06], [-2.17, 0.61, 18.6], [-0.57, 3.39, 18.6], [-5.48, 0.0, 19.22], [-2.74, 2.78, 19.22], [-3.31, 4.95, 19.83], [-4.91, 2.17, 19.83], [-0.57, 4.95, 22.37], [-2.17, 2.17, 22.37], [-2.74, 0.01, 22.98], [-5.49, 2.78, 22.98], [-4.9, 0.62, 23.61], [-3.34, 3.41, 23.59], [-1.67, 1.18, 26.02], [-0.61, 2.95, 25.74], [-5.56, 0.22, 26.83], [-2.92, 3.06, 26.34], [-3.38, 5.12, 27.31], [-4.97, 2.39, 27.35], [-11.53, 4.93, 7.33], [-13.13, 2.15, 7.33], [-13.69, 5.54, 7.97], [-0.01, 2.76, 7.97], [-15.86, 0.6, 8.56], [-14.28, 3.38, 8.56], [-13.12, 0.61, 11.07], [-11.54, 3.39, 11.07], [0.0, 0.0, 11.67], [-13.7, 2.78, 11.67], [-14.27, 4.95, 12.29], [-15.87, 2.17, 12.29], [-11.53, 4.95, 14.83], [-13.13, 2.17, 14.83], [-13.7, 0.0, 15.45], [0.0, 2.78, 15.45], [-15.87, 0.61, 16.06], [-14.27, 3.39, 16.06], [-13.13, 0.61, 18.6], [-11.53, 3.39, 18.6], [0.0, 0.0, 19.22], [-13.7, 2.78, 19.22], [-14.27, 4.95, 19.83], [-15.87, 2.17, 19.83], [-11.53, 4.95, 22.37], [-13.13, 2.17, 22.37], [-13.7, 5.55, 22.98], [-0.0, 2.77, 22.98], [-15.86, 0.59, 23.59], [-14.28, 3.37, 23.59], [-13.09, 0.16, 25.74], [-12.03, 3.96, 26.01], [-0.77, 3.87, 27.98], [-12.91, 1.09, 27.98], [-14.2, 3.26, 27.77], [-15.92, 0.49, 27.77], [-0.43, 3.53, 40.63], [-5.03, 0.75, 40.63], [-5.88, 3.53, 40.67], [-16.03, 0.75, 40.67], [-3.74, 3.53, 39.07], [-1.72, 0.75, 39.07], [-6.84, 4.92, 38.45], [-6.84, 2.14, 38.45], [-4.34, 0.75, 38.1], [-1.12, 3.53, 38.1], [-5.21, 3.53, 36.65], [-0.25, 0.75, 36.65], [-2.73, 4.92, 36.28], [-2.73, 2.14, 36.28], [-5.82, 0.75, 35.7], [-16.08, 3.53, 35.7], [-4.68, 3.53, 34.04], [-0.78, 0.75, 34.04], [-1.8, 3.54, 34.04], [-3.66, 0.75, 34.04], [-16.01, 3.48, 32.48], [-5.83, 0.8, 32.4], [-2.76, 4.92, 31.84], [-2.77, 2.14, 31.84], [-0.3, 0.68, 31.43], [-5.29, 3.59, 31.43], [-1.06, 3.43, 30.21], [-4.37, 0.75, 30.04], [-15.02, 4.81, 29.69], [-15.1, 2.03, 29.7], [-1.74, 0.97, 28.71], [-3.71, 3.59, 29.2], [-8.65, 3.53, 40.63], [-13.25, 0.75, 40.63], [-14.1, 3.53, 40.67], [-7.81, 0.75, 40.67], [-11.96, 3.53, 39.07], [-9.94, 0.75, 39.07], [-15.06, 4.92, 38.45], [-15.06, 2.14, 38.45], [-12.56, 0.75, 38.1], [-9.34, 3.53, 38.1], [-13.43, 3.53, 36.65], [-8.47, 0.75, 36.65], [-10.95, 4.92, 36.28], [-10.95, 2.14, 36.28], [-14.04, 0.75, 35.7], [-7.86, 3.53, 35.7], [-12.9, 3.53, 34.04], [-9.0, 0.75, 34.04], [-10.02, 3.54, 34.04], [-11.88, 0.75, 34.04], [-7.85, 3.58, 32.4], [-14.11, 0.7, 32.48], [-10.91, 4.92, 31.84], [-10.92, 2.14, 31.84], [-8.39, 0.81, 31.43], [-13.39, 3.47, 31.43], [-9.32, 3.53, 30.04], [-12.61, 0.65, 30.21], [-6.94, 5.0, 29.51], [-6.74, 2.22, 29.51], [-9.97, 0.82, 29.19], [-11.94, 3.75, 28.7]], "relaxed_positions_A": [[-6.05, 4.93, 7.33], [-7.65, 2.15, 7.33], [-8.21, 5.54, 7.97], [-10.97, 2.76, 7.97], [-10.38, 0.6, 8.56], [-8.8, 3.38, 8.56], [-7.64, 0.61, 11.07], [-6.06, 3.39, 11.07], [-10.96, 0.0, 11.67], [-8.22, 2.78, 11.67], [-8.79, 4.95, 12.29], [-10.39, 2.17, 12.29], [-6.05, 4.95, 14.83], [-7.65, 2.17, 14.83], [-8.22, 0.0, 15.45], [-10.96, 2.78, 15.45], [-10.39, 0.61, 16.06], [-8.79, 3.39, 16.06], [-7.65, 0.61, 18.6], [-6.05, 3.39, 18.6], [-10.96, 0.0, 19.22], [-8.22, 2.78, 19.22], [-8.79, 4.95, 19.83], [-10.39, 2.17, 19.83], [-6.05, 4.95, 22.37], [-7.65, 2.17, 22.37], [-8.21, 5.56, 22.98], [-10.96, 2.78, 22.98], [-10.37, 0.62, 23.6], [-8.81, 3.39, 23.61], [-7.58, 0.88, 26.0], [-5.91, 3.52, 25.86], [-10.77, 0.25, 26.68], [-7.98, 3.0, 26.84], [-8.6, 5.19, 27.43], [-10.19, 2.4, 27.46], [-0.57, 4.93, 7.33], [-2.17, 2.15, 7.33], [-2.73, 5.54, 7.97], [-5.49, 2.76, 7.97], [-4.9, 0.6, 8.56], [-3.32, 3.38, 8.56], [-2.16, 0.61, 11.07], [-0.58, 3.39, 11.07], [-5.48, 0.0, 11.67], [-2.74, 2.78, 11.67], [-3.31, 4.95, 12.29], [-4.91, 2.17, 12.29], [-0.57, 4.95, 14.83], [-2.17, 2.17, 14.83], [-2.74, 0.0, 15.45], [-5.48, 2.78, 15.45], [-4.91, 0.61, 16.06], [-3.31, 3.39, 16.06], [-2.17, 0.61, 18.6], [-0.57, 3.39, 18.6], [-5.48, 0.0, 19.22], [-2.74, 2.78, 19.22], [-3.31, 4.95, 19.83], [-4.91, 2.17, 19.83], [-0.57, 4.95, 22.37], [-2.17, 2.17, 22.37], [-2.74, 0.01, 22.99], [-5.49, 2.78, 23.01], [-4.9, 0.62, 23.62], [-3.33, 3.4, 23.6], [-1.8, 1.13, 26.05], [-0.72, 2.89, 25.81], [-5.57, 0.06, 26.77], [-3.1, 2.94, 26.52], [-3.47, 4.98, 27.4], [-5.28, 1.72, 28.35], [-11.53, 4.93, 7.33], [-13.13, 2.15, 7.33], [-13.69, 5.54, 7.97], [-0.01, 2.76, 7.97], [-15.86, 0.6, 8.56], [-14.28, 3.38, 8.56], [-13.12, 0.61, 11.07], [-11.54, 3.39, 11.07], [0.0, 0.0, 11.67], [-13.7, 2.78, 11.67], [-14.27, 4.95, 12.29], [-15.87, 2.17, 12.29], [-11.53, 4.95, 14.83], [-13.13, 2.17, 14.83], [-13.7, 0.0, 15.45], [0.0, 2.78, 15.45], [-15.87, 0.61, 16.06], [-14.27, 3.39, 16.06], [-13.13, 0.61, 18.6], [-11.53, 3.39, 18.6], [0.0, 0.0, 19.22], [-13.7, 2.78, 19.22], [-14.27, 4.95, 19.83], [-15.87, 2.17, 19.83], [-11.53, 4.95, 22.37], [-13.13, 2.17, 22.37], [-13.7, 5.55, 22.99], [-0.0, 2.77, 23.02], [-15.86, 0.59, 23.62], [-14.28, 3.38, 23.61], [-12.97, 0.23, 25.82], [-12.01, 3.97, 26.13], [-0.87, 3.74, 28.11], [-13.09, 0.98, 28.14], [-14.33, 3.25, 27.86], [-16.02, 0.43, 27.85], [-0.59, 3.51, 40.82], [-5.18, 0.73, 40.82], [-6.03, 3.51, 40.86], [-16.18, 0.73, 40.86], [-3.89, 3.51, 39.26], [-1.88, 0.73, 39.26], [-7.0, 4.9, 38.64], [-7.0, 2.12, 38.64], [-4.5, 0.73, 38.29], [-1.27, 3.51, 38.29], [-5.37, 3.51, 36.84], [-0.4, 0.73, 36.84], [-2.88, 4.9, 36.47], [-2.88, 2.12, 36.47], [-5.98, 0.73, 35.89], [-16.23, 3.51, 35.89], [-4.83, 3.51, 34.23], [-0.93, 0.73, 34.23], [-1.95, 3.52, 34.23], [-3.81, 0.72, 34.23], [-16.16, 3.47, 32.63], [-6.01, 0.79, 32.59], [-2.87, 4.88, 32.01], [-2.93, 2.11, 31.97], [-0.43, 0.66, 31.57], [-5.42, 3.58, 31.63], [-1.21, 3.43, 30.35], [-4.54, 0.61, 30.28], [-15.15, 4.81, 29.84], [-15.25, 2.03, 29.81], [-1.84, 0.94, 28.73], [-3.85, 3.55, 29.34], [-8.81, 3.51, 40.82], [-13.4, 0.73, 40.82], [-14.25, 3.51, 40.86], [-7.96, 0.73, 40.86], [-12.11, 3.51, 39.26], [-10.1, 0.73, 39.26], [-15.22, 4.9, 38.64], [-15.21, 2.12, 38.64], [-12.72, 0.73, 38.29], [-9.49, 3.51, 38.29], [-13.59, 3.51, 36.84], [-8.62, 0.73, 36.84], [-11.1, 4.9, 36.47], [-11.1, 2.12, 36.47], [-14.2, 0.73, 35.89], [-8.01, 3.51, 35.89], [-13.05, 3.51, 34.23], [-9.15, 0.73, 34.23], [-10.17, 3.52, 34.23], [-12.03, 0.72, 34.23], [-7.98, 3.55, 32.63], [-14.26, 0.69, 32.63], [-11.11, 4.92, 32.01], [-11.04, 2.14, 31.99], [-8.59, 0.64, 31.63], [-13.53, 3.39, 31.57], [-9.46, 3.66, 30.24], [-12.74, 0.73, 30.37], [-7.05, 5.01, 29.5], [-7.09, 2.24, 29.92], [-10.11, 0.81, 29.36], [-12.08, 3.66, 28.86]], "largest_force_eV_per_A": 0.054}, "notes_on_the_results": {"warnings": ["The Fermi level has reached r²SCAN's own valence band, whose carriers hold it back, so the barriers are less sure. The edges are read just behind the relaxed atoms.", "The joined cell has rearranged, moving an atom of Pd in PdS₂ by 2.4 Å, and another search could end elsewhere.", "The crystals have begun to react or mix, and the values include that. These atoms have lost at least half of their shortest bonds to their own crystal, and are bonded to the other: 1 S of PdS₂ (from Pd to Si) and 2 S of PdS₂ (from Pd to Hf)."]}, "run_times": ["structure search with the learned potential PET-MAD and D3 (172 atoms): 630 s on 16 vCPUs (AMD EPYC).", "r²SCAN+rVV10 potentials and edges of a bulk crystal in our DFT code (12 atoms): 5 s on 16 vCPUs (AMD EPYC).", "HSE06 band edges of a bulk crystal in our DFT code (12 atoms): 8 s on 16 vCPUs (AMD EPYC).", "r²SCAN+rVV10 relaxation of a slab in our DFT code, 5 runs (64 to 172 atoms): 89 to 2,792 s each on 16 vCPUs (AMD EPYC, Intel Xeon).", "r²SCAN+rVV10 single point of a slab in our DFT code, 5 runs (64 to 172 atoms): 78 to 615 s each on 16 vCPUs (AMD EPYC)."]}